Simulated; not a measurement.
{"material": "P2₁3 CoSi(110) on I-42d AgGaS₂(101)", "family": "metals on semiconductors and insulators", "design": {"substrate": "AgGaS2", "film": "CoSi", "fit": 1}, "method": "One abrupt interface between two stoichiometric slabs in vacuum, at 0 K, with the film strained to the substrate. Indices are on the axes of each space group's standard setting. Each crystal was relaxed beforehand in r²SCAN+rVV10 in VASP. The learned potential PET-MAD ranked its faces and endings, and with D3 chose the arrangement, and but for magnetic metals and some other magnets set the film's thinning and inner displacements and each slab's far face, which DFT holds as they are. r²SCAN+rVV10 in our DFT code (PAW, 480 eV, dipole correction) relaxed up to 6 Å on each side of the interface, and the same atoms of each slab alone, for up to three pairs of endings. The values are those of the pair with the highest work of separation less the cost of its two cuts, which is the potential's less what the bare slabs gain in DFT. Band edges are those of the unstrained bulk crystals in HSE06, plus any spin–orbit shift from r²SCAN in VASP, lined up by the atoms' potentials in each slab's middle, and followed to the interface along any field there.", "check_against_measurements": {"summary": "The barriers were compared with published measurements on 249 pairs, whatever face was measured and with a pair's two barriers related by its measured gap, and were 0.45 eV off for electrons and 0.53 for holes (root mean square), with the largest misses on wide gaps. Their differences between two substrates under one metal beat predicting none, though for electrons only narrowly without the gaps of over 5 eV, but those between two metals on one substrate didn't: they were 0.44 eV off against 0.38, though 70% of those measured at 0.2 eV or more had the right sign. The works were compared with those of 62 pairs, mostly from liquid drops on ceramics or glass and then raised by 28% (the median by which the solid metals' calculated surface energies exceed their liquids' measured surface tensions), and were 0.76 J/m² too high on average, most of all on nitrides, SiC and diamond, and their differences were worse than predicting none (1.04 against 0.54 J/m²). The dipole is unchecked. Where two metals' barriers were calculated to differ by 0.65 eV or more, the measured difference was typically a third of that, so a ranking of metals is the calculation's, and may not hold in real contacts. The 25 electron barriers that were calculated at 0.6 eV or less, with 1.5 eV or more for holes, were 0.5 eV too low on average. About a fifth of the library was added after this comparison: most of its magnets, ordered alloys and semimetals, every crystal of over 24 atoms, and those with Pr, Nd or a noble gas. Eleven electron barriers with those metals, seven of them Cr's, were then 0.77 eV off, or 0.43 without Cr on BN, which was 2.2 eV too low. Three more were stopped unfinished.", "properties": {"electron barrier": {"bar": "missed, with an error in a change of substrate of 0.63 eV, against a bar of 0.40 and 1.31 for predicting no change", "least_change_taken_as_resolved": "0.65 eV"}, "hole barrier": {"bar": "missed, with an error in a change of substrate of 0.80 eV, against a bar of 0.40 and 1.71 for predicting no change", "least_change_taken_as_resolved": "0.8 eV"}}, "failed": {"a barrier's change between two metals on one substrate": "an error of 0.44 eV, against a bar of 0.40 and 0.38 for predicting no change", "work of separation": "an error in a change of 1.04 J/m², against a bar of 0.45 and 0.54 for predicting no change"}}, "known_limit": "Against measurements of liquid metals on crystals with a gap, this method's works of separation did worse than predicting no change. They are those of ideal, clean faces, and can be many times the measured ones, above all on diamond, SiC and nitrides. Our DFT code often warns that a k-mesh, which is shifted off Γ, lacks the crystal's symmetry. For 107 bulk crystals with that warning, the HSE06 gaps were within 0.1 eV of VASP's. Its effect on the slabs is untested.", "warnings": ["Nothing tests how far the two crystals would react in time, or whether this interface could be grown. Other faces, endings or oxygen contents can give very different values."], "caution": "Some of these results are doubtful; see the notes after them.", "substrate": {"formula": "AgGaS2", "space_group": "I-42d", "lattice_lengths_A": [5.735, 5.735, 10.313], "face": "(101)", "cells_in_the_ending": 1, "outer_planes_before_relaxing": "Ag, S at 0.6 Å, Ag at 1.3 Å, S at 2.1 Å", "on_the_relaxed_bare_face": "each element's outermost atom lies at a depth of 0.0 Å for S, 0.4 Å for Ag and 2.0 Å for Ga", "hse06_gap_eV": 2.27, "r2scan_rvv10_gap_without_spin_orbit_coupling_eV": 1.56, "spin_orbit_coupling_included": true, "bare_ionisation_energy_eV": 6.22, "bare_electron_affinity_eV": 3.95}, "film": {"formula": "CoSi", "space_group": "P2_13", "lattice_lengths_A": [4.376, 4.376, 4.376], "face": "(110)", "cells_in_the_ending": 1, "outer_planes_before_relaxing": "Si, CoSi at 0.6 Å, Co₂ at 1.4 Å, CoSi at 2.1 Å", "on_the_relaxed_bare_face": "each element's outermost atom lies at a depth of 0.0 Å for Si and 0.6 Å for Co", "note": "The lattice lengths are the unstrained crystal's, and the bare levels the strained film's.", "bare_work_function_eV": 5.0}, "fit": "4 cells of CoSi(110) on 3 of AgGaS₂(101), with [1-12] along [1-3-1], in 101.5 Å² and 248 atoms; the film is strained by −1.7% and −4.7% in the plane and +2.8% along its normal", "values": {"electron_barrier_eV": 0.72, "hole_barrier_eV": 1.55, "work_of_separation_J_per_m2": 1.32, "shortest_distance_across_A": 2.15, "interface_dipole_eV": 0.34}, "standard_errors": {}, "definitions": {"electron_barrier_eV": "The substrate's conduction edge less the Fermi level.", "hole_barrier_eV": "The Fermi level less the substrate's valence edge.", "work_of_separation_J_per_m2": "The energy to part the interface into two relaxed slabs, with the film still strained.", "shortest_distance_across_A": "The shortest distance between an atom of the substrate and one of the film.", "interface_dipole_eV": "How far joining raises the film's levels against the substrate's, from where a common vacuum level puts them."}, "search": ["the learned potential PET-MAD, with D3's dispersion, relaxed 64 placings of 2 pairs of endings, and has a work of separation of 1.50 J/m² for this one", "AgGaS₂ ends, before relaxing and in one cell of its face, in Ag, S at 0.6 Å, Ag at 1.3 Å, S at 2.1 Å", "CoSi ends, before relaxing and in one cell of its face, in Si, CoSi at 0.6 Å, Co₂ at 1.4 Å, CoSi at 2.1 Å", "CoSi is chiral, and the search may have laid it in either hand"], "other_endings": ["in the same DFT with AgGaS₂ ending in S, Ga at 0.4 Å, S at 1.1 Å, Ga at 1.7 Å, which ranks 0.45 J/m² behind: electron barrier 0.71 eV, hole barrier 1.56 eV, dipole −0.01 eV and work of separation 0.88 J/m², with a bare ionisation energy of 6.56 eV for AgGaS₂ and Co–Ga nearest across (its joined cell's furthest atom, of Ga, moved 1.23 Å; less sure, for a rearranged joined cell and the start of a reaction or of mixing)"], "bonding": "shortest distance across 2.15 Å (Si–S, the film's atom first); contacts within 1.17 times their covalent radii and 0.7 Å of both atoms' shortest: Si–S 3.0 per nm² at 2.15–2.27 Å, Co–S 2.0 per nm² at 2.28–2.34 Å, Si–Ag 11.8 per nm² at 2.49–2.93 Å, Co–Ag 12.8 per nm² at 2.57–3.05 Å", "structure": {"cell_A": [[8.602, 5.9, 0.0], [-8.602, 5.9, 0.0], [0.0, 0.0, 50.4]], "symbols": "S Ga S Ga S Ag S Ag S Ga S Ga S Ag S Ag S Ga S Ga S Ag S Ag S Ga S Ga S Ag S Ag S Ga S Ga S Ag S Ag S Ga S Ga S Ag S Ag S Ga S Ga S Ag S Ag S Ga S Ga S Ag S Ag S Ga S Ga S Ag S Ag S Ga S Ga S Ag S Ag S Ga S Ga S Ag S Ag S Ga S Ga S Ag S Ag S Ga S Ga S Ag S Ag S Ga S Ga S Ag S Ag S Ga S Ga S Ag S Ag Si Co Si Co Co Co Si Si Si Co Si Co Co Co Si Si Si Co Si Co Co Co Si Si Si Co Si Co Co Co Si Si Si Co Si Co Co Co Si Si Si Co Si Co Co Co Si Si Si Co Si Co Co Co Si Si Si Co Si Co Co Co Si Si Si Co Si Co Co Co Si Si Si Co Si Co Co Co Si Si Si Co Si Co Co Co Si Si Si Co Si Co Co Co Si Si Si Co Si Co Co Co Si Si Si Co Si Co Co Co Si Si Si Co Si Co Co Co Si Si Si Co Si Co Co Co Si Si", "substrate_atoms": 120, "positions_from_the_learned_potential_A": [[1.52, 9.31, 6.6], [-6.08, 5.06, 7.61], [-1.28, 7.06, 7.4], [0.01, 8.76, 8.17], [-4.18, 4.71, 8.73], [2.99, 6.72, 9.43], [1.19, 8.38, 10.1], [-5.74, 4.29, 10.7], [-1.43, 6.23, 11.55], [-0.0, 7.95, 11.99], [-4.08, 3.87, 12.62], [-0.0, 11.59, 13.24], [1.43, 7.41, 13.68], [2.87, 9.34, 14.5], [-7.39, 5.26, 15.12], [-0.0, 7.09, 15.75], [-4.3, 3.12, 16.56], [-0.0, 10.73, 17.0], [1.65, 6.66, 17.63], [2.87, 8.48, 18.25], [1.43, 10.2, 18.69], [-0.0, 6.23, 19.51], [-1.65, 8.05, 20.13], [-0.0, 9.87, 20.76], [1.43, 5.9, 21.58], [2.87, 7.62, 22.01], [1.65, 9.44, 22.64], [-5.73, 5.37, 23.27], [-1.43, 7.08, 23.7], [-0.0, 9.01, 24.52], [-4.52, 4.94, 25.15], [3.04, 6.61, 25.84], [1.49, 8.55, 26.53], [-5.71, 4.39, 27.0], [-1.2, 6.16, 27.89], [-0.02, 8.11, 28.17], [-4.09, 4.05, 28.58], [-1.69, 5.56, 30.37], [1.06, 8.13, 30.2], [-5.36, 3.96, 30.67], [4.38, 3.41, 6.6], [5.39, 5.06, 7.61], [1.59, 1.16, 7.4], [2.87, 2.86, 8.17], [-1.31, 10.61, 8.73], [-2.74, 6.72, 9.43], [-4.54, 8.38, 10.1], [5.73, 4.29, 10.7], [-7.17, 6.23, 11.55], [2.87, 2.05, 11.99], [-1.22, 9.77, 12.62], [2.87, 5.69, 13.24], [-4.3, 7.41, 13.68], [-2.87, 9.34, 14.5], [4.08, 5.26, 15.12], [-5.73, 7.09, 15.75], [-1.43, 9.02, 16.56], [2.87, 4.83, 17.0], [-4.08, 6.66, 17.63], [-2.87, 8.48, 18.25], [4.3, 4.3, 18.69], [-5.73, 6.23, 19.51], [1.22, 2.15, 20.13], [2.87, 3.97, 20.76], [-4.3, 5.9, 21.58], [-2.87, 7.62, 22.01], [4.52, 3.54, 22.64], [5.73, 5.37, 23.27], [1.43, 1.18, 23.7], [2.87, 3.11, 24.52], [6.95, 4.94, 25.15], [-2.67, 6.57, 25.86], [-4.11, 8.62, 26.36], [5.77, 4.48, 27.06], [-6.92, 6.24, 27.63], [3.04, 2.17, 27.98], [-1.25, 9.97, 28.64], [-7.41, 5.92, 30.02], [-4.12, 7.54, 29.63], [-2.54, 9.34, 30.74], [-1.35, 3.41, 6.6], [-0.34, 5.06, 7.61], [4.46, 7.06, 7.4], [-2.86, 2.86, 8.17], [1.55, 4.71, 8.73], [0.13, 0.82, 9.43], [-1.68, 2.48, 10.1], [-0.01, 4.29, 10.7], [4.3, 6.23, 11.55], [-2.87, 2.05, 11.99], [1.65, 3.87, 12.62], [-2.87, 5.69, 13.24], [-1.43, 1.51, 13.68], [-0.0, 3.44, 14.5], [-1.65, 5.26, 15.12], [5.73, 7.09, 15.75], [1.43, 3.12, 16.56], [-2.87, 4.83, 17.0], [7.39, 6.66, 17.63], [-0.0, 2.58, 18.25], [-1.43, 4.3, 18.69], [5.73, 6.23, 19.51], [4.08, 8.05, 20.13], [-2.87, 3.97, 20.76], [7.17, 5.9, 21.58], [-0.0, 1.72, 22.01], [-1.22, 3.54, 22.64], [-0.0, 5.37, 23.27], [4.3, 7.08, 23.7], [-2.87, 3.11, 24.52], [1.22, 4.94, 25.15], [0.04, 0.77, 25.76], [-1.38, 2.68, 26.61], [0.03, 4.43, 27.02], [4.48, 6.22, 27.88], [-2.84, 2.19, 28.3], [1.75, 3.99, 28.47], [3.05, 5.72, 30.15], [-1.77, 1.29, 30.18], [1.42, 3.35, 30.79], [1.66, 9.23, 43.8], [3.8, 3.85, 43.21], [2.55, 5.68, 43.29], [0.44, 6.12, 42.58], [2.56, 7.68, 42.35], [1.68, 4.09, 41.64], [0.36, 8.18, 41.8], [3.86, 4.7, 41.1], [1.71, 6.21, 40.73], [3.82, 6.81, 40.1], [2.52, 8.58, 40.14], [0.43, 9.13, 39.46], [2.57, 4.73, 39.2], [1.67, 7.06, 38.56], [0.37, 5.27, 38.53], [3.85, 7.66, 37.97], [1.7, 9.15, 37.57], [3.82, 3.85, 36.96], [2.52, 5.64, 36.98], [0.42, 6.18, 36.32], [2.58, 7.68, 36.06], [1.67, 4.11, 35.42], [0.38, 8.22, 35.41], [3.85, 4.7, 34.78], [1.7, 6.21, 34.39], [3.83, 6.81, 33.84], [2.51, 8.61, 33.76], [0.42, 9.13, 33.29], [2.59, 4.78, 32.9], [1.64, 7.05, 32.2], [0.32, 5.26, 32.2], [3.85, 7.59, 31.72], [-2.64, 3.33, 43.8], [-0.5, 9.75, 43.21], [6.85, 5.68, 43.29], [4.75, 6.12, 42.58], [-1.74, 1.78, 42.35], [-2.63, 9.99, 41.64], [4.67, 8.18, 41.8], [-0.44, 10.6, 41.1], [6.01, 6.21, 40.73], [-0.48, 0.91, 40.1], [-1.78, 2.68, 40.14], [-3.88, 3.23, 39.46], [6.87, 4.73, 39.2], [5.97, 7.06, 38.56], [4.67, 5.27, 38.53], [-0.45, 1.76, 37.97], [-2.6, 3.25, 37.57], [-0.48, 9.76, 36.97], [6.81, 5.65, 36.99], [4.72, 6.18, 36.32], [-1.73, 1.78, 36.05], [5.96, 4.11, 35.44], [4.67, 8.23, 35.37], [-0.45, 10.61, 34.82], [6.0, 6.2, 34.4], [-0.49, 0.91, 33.84], [-1.81, 2.71, 33.72], [-3.9, 3.23, 33.17], [6.9, 4.74, 32.95], [5.93, 7.03, 32.25], [4.68, 5.2, 32.18], [-0.39, 1.78, 31.74], [-2.64, 9.23, 43.8], [-0.5, 3.85, 43.21], [-1.75, 5.68, 43.29], [-3.86, 6.12, 42.58], [-1.74, 7.68, 42.35], [-2.63, 4.09, 41.64], [-3.94, 8.18, 41.8], [-0.44, 4.7, 41.1], [-2.6, 6.21, 40.73], [-0.48, 6.81, 40.1], [-1.78, 8.58, 40.14], [-3.88, 9.13, 39.46], [-1.73, 4.73, 39.2], [-2.63, 7.06, 38.56], [-3.93, 5.27, 38.53], [-0.45, 7.66, 37.97], [-2.6, 9.15, 37.57], [-0.48, 3.85, 36.96], [-1.78, 5.64, 36.99], [-3.88, 6.19, 36.33], [-1.73, 7.68, 36.07], [-2.63, 4.11, 35.42], [-3.94, 8.23, 35.38], [-0.45, 4.71, 34.8], [-2.59, 6.22, 34.43], [-0.45, 6.81, 33.84], [-1.79, 8.62, 33.84], [-3.9, 9.12, 33.16], [-1.74, 4.78, 32.96], [-2.62, 7.1, 32.34], [-3.89, 5.26, 32.26], [-0.54, 7.85, 31.73], [1.66, 3.33, 43.8], [-4.8, 3.85, 43.21], [-6.05, 5.68, 43.29], [-8.16, 6.12, 42.58], [2.56, 1.78, 42.35], [1.68, 9.99, 41.64], [0.36, 2.28, 41.8], [-4.75, 4.7, 41.1], [-6.9, 6.21, 40.73], [-4.78, 6.81, 40.1], [2.52, 2.68, 40.14], [0.43, 3.23, 39.46], [-6.03, 4.73, 39.2], [1.67, 1.16, 38.56], [0.37, 11.17, 38.53], [-4.75, 7.66, 37.97], [1.7, 3.25, 37.57], [-4.78, 3.85, 36.97], [-6.08, 5.65, 36.99], [0.41, 0.29, 36.33], [2.57, 1.78, 36.06], [1.68, 10.01, 35.45], [0.36, 2.33, 35.38], [-4.74, 4.7, 34.81], [-6.91, 6.22, 34.44], [-4.78, 6.81, 33.84], [2.52, 2.73, 33.78], [0.39, 3.25, 33.2], [-6.02, 4.78, 33.01], [1.67, 1.17, 32.33], [0.4, 11.11, 32.27], [-4.85, 7.66, 31.66]], "relaxed_positions_A": [[1.52, 9.31, 6.6], [-6.08, 5.06, 7.61], [-1.28, 7.06, 7.4], [0.01, 8.76, 8.17], [-4.18, 4.71, 8.73], [2.99, 6.72, 9.43], [1.19, 8.38, 10.1], [-5.74, 4.29, 10.7], [-1.43, 6.23, 11.55], [0.0, 7.95, 11.99], [-4.08, 3.87, 12.62], [0.0, 11.59, 13.24], [1.43, 7.41, 13.68], [2.87, 9.34, 14.5], [-7.39, 5.26, 15.12], [0.0, 7.09, 15.75], [-4.3, 3.12, 16.56], [0.0, 10.73, 17.0], [1.65, 6.66, 17.63], [2.87, 8.48, 18.25], [1.43, 10.2, 18.69], [0.0, 6.23, 19.51], [-1.65, 8.05, 20.13], [0.0, 9.87, 20.76], [1.43, 5.9, 21.58], [2.87, 7.62, 22.01], [1.65, 9.44, 22.64], [-5.73, 5.37, 23.27], [-1.43, 7.08, 23.7], [0.0, 9.01, 24.52], [-4.52, 4.94, 25.15], [3.03, 6.63, 25.84], [1.49, 8.56, 26.53], [-5.71, 4.4, 27.0], [-1.2, 6.16, 27.92], [-0.02, 8.11, 28.18], [-4.09, 4.08, 28.58], [-1.66, 5.56, 30.39], [1.08, 8.18, 30.19], [-5.42, 3.96, 30.66], [4.38, 3.41, 6.6], [5.39, 5.06, 7.61], [1.59, 1.16, 7.4], [2.87, 2.86, 8.17], [-1.31, 10.61, 8.73], [-2.74, 6.72, 9.43], [-4.54, 8.38, 10.1], [5.73, 4.29, 10.7], [-7.17, 6.23, 11.55], [2.87, 2.05, 11.99], [-1.22, 9.77, 12.62], [2.87, 5.69, 13.24], [-4.3, 7.41, 13.68], [-2.87, 9.34, 14.5], [4.08, 5.26, 15.12], [-5.73, 7.09, 15.75], [-1.43, 9.02, 16.56], [2.87, 4.83, 17.0], [-4.08, 6.66, 17.63], [-2.87, 8.48, 18.25], [4.3, 4.3, 18.69], [-5.73, 6.23, 19.51], [1.22, 2.15, 20.13], [2.87, 3.97, 20.76], [-4.3, 5.9, 21.58], [-2.87, 7.62, 22.01], [4.52, 3.54, 22.64], [5.73, 5.37, 23.27], [1.43, 1.18, 23.7], [2.87, 3.11, 24.52], [6.95, 4.94, 25.15], [-2.66, 6.57, 25.89], [-4.11, 8.63, 26.35], [5.76, 4.5, 27.05], [-6.93, 6.25, 27.62], [3.01, 2.18, 27.96], [-1.27, 9.97, 28.63], [-7.55, 5.87, 29.99], [-4.15, 7.55, 29.58], [-2.56, 9.31, 30.74], [-1.35, 3.41, 6.6], [-0.34, 5.06, 7.61], [4.46, 7.06, 7.4], [-2.86, 2.86, 8.17], [1.55, 4.71, 8.73], [0.13, 0.82, 9.43], [-1.68, 2.48, 10.1], [-0.01, 4.29, 10.7], [4.3, 6.23, 11.55], [-2.87, 2.05, 11.99], [1.65, 3.87, 12.62], [-2.87, 5.69, 13.24], [-1.43, 1.51, 13.68], [0.0, 3.44, 14.5], [-1.65, 5.26, 15.12], [5.73, 7.09, 15.75], [1.43, 3.12, 16.56], [-2.87, 4.83, 17.0], [7.39, 6.66, 17.63], [0.0, 2.58, 18.25], [-1.43, 4.3, 18.69], [5.73, 6.23, 19.51], [4.08, 8.05, 20.13], [-2.87, 3.97, 20.76], [7.17, 5.9, 21.58], [0.0, 1.72, 22.01], [-1.22, 3.54, 22.64], [0.0, 5.37, 23.27], [4.3, 7.08, 23.7], [-2.87, 3.11, 24.52], [1.22, 4.94, 25.15], [0.04, 0.78, 25.76], [-1.39, 2.69, 26.6], [0.01, 4.44, 27.02], [4.47, 6.23, 27.86], [-2.86, 2.21, 28.28], [1.73, 4.0, 28.46], [3.05, 5.69, 30.18], [-1.79, 1.32, 30.17], [1.46, 3.35, 30.81], [1.66, 9.21, 43.87], [3.81, 3.84, 43.28], [2.56, 5.66, 43.36], [0.45, 6.11, 42.65], [2.57, 7.67, 42.42], [1.68, 4.08, 41.71], [0.37, 8.17, 41.87], [3.86, 4.69, 41.17], [1.71, 6.2, 40.8], [3.83, 6.79, 40.17], [2.53, 8.57, 40.21], [0.43, 9.11, 39.53], [2.58, 4.71, 39.27], [1.68, 7.04, 38.63], [0.37, 5.25, 38.6], [3.86, 7.65, 38.04], [1.71, 9.13, 37.64], [3.83, 3.85, 37.0], [2.52, 5.64, 37.03], [0.43, 6.17, 36.38], [2.59, 7.67, 36.09], [1.68, 4.1, 35.45], [0.39, 8.2, 35.46], [3.86, 4.7, 34.81], [1.71, 6.2, 34.42], [3.86, 6.8, 33.86], [2.52, 8.59, 33.8], [0.43, 9.12, 33.32], [2.61, 4.78, 32.92], [1.59, 7.05, 32.18], [0.33, 5.24, 32.22], [3.84, 7.58, 31.76], [-2.64, 3.31, 43.87], [-0.49, 9.74, 43.28], [6.86, 5.66, 43.36], [4.75, 6.11, 42.65], [-1.73, 1.77, 42.42], [-2.62, 9.98, 41.71], [4.67, 8.17, 41.87], [-0.44, 10.59, 41.17], [6.01, 6.2, 40.8], [-0.47, 0.89, 40.17], [-1.77, 2.66, 40.21], [-3.87, 3.21, 39.53], [6.88, 4.71, 39.27], [5.98, 7.04, 38.63], [4.67, 5.25, 38.6], [-0.44, 1.75, 38.04], [-2.59, 3.23, 37.64], [-0.48, 9.75, 37.02], [6.82, 5.64, 37.04], [4.73, 6.17, 36.39], [-1.72, 1.77, 36.08], [5.97, 4.1, 35.48], [4.68, 8.21, 35.42], [-0.45, 10.6, 34.86], [6.01, 6.18, 34.44], [-0.48, 0.89, 33.82], [-1.81, 2.7, 33.78], [-3.89, 3.21, 33.19], [6.93, 4.72, 32.96], [5.93, 7.0, 32.27], [4.7, 5.17, 32.2], [-0.38, 1.77, 31.73], [-2.64, 9.21, 43.87], [-0.49, 3.84, 43.28], [-1.74, 5.66, 43.36], [-3.85, 6.11, 42.65], [-1.73, 7.67, 42.42], [-2.62, 4.08, 41.71], [-3.93, 8.17, 41.87], [-0.44, 4.69, 41.17], [-2.59, 6.2, 40.8], [-0.47, 6.79, 40.17], [-1.77, 8.57, 40.21], [-3.87, 9.11, 39.53], [-1.72, 4.71, 39.27], [-2.62, 7.04, 38.63], [-3.93, 5.25, 38.6], [-0.44, 7.65, 38.04], [-2.59, 9.13, 37.64], [-0.47, 3.84, 37.01], [-1.77, 5.63, 37.04], [-3.87, 6.18, 36.4], [-1.72, 7.68, 36.11], [-2.61, 4.1, 35.47], [-3.94, 8.21, 35.42], [-0.44, 4.7, 34.84], [-2.58, 6.2, 34.48], [-0.45, 6.8, 33.85], [-1.79, 8.6, 33.89], [-3.88, 9.09, 33.17], [-1.71, 4.76, 32.97], [-2.63, 7.06, 32.38], [-3.88, 5.23, 32.28], [-0.55, 7.89, 31.74], [1.66, 3.31, 43.87], [-4.8, 3.84, 43.28], [-6.04, 5.66, 43.36], [-8.15, 6.11, 42.65], [2.57, 1.77, 42.42], [1.68, 9.98, 41.71], [0.37, 2.27, 41.87], [-4.74, 4.69, 41.17], [-6.89, 6.2, 40.8], [-4.77, 6.79, 40.17], [2.53, 2.66, 40.21], [0.43, 3.21, 39.53], [-6.03, 4.71, 39.27], [1.68, 1.14, 38.63], [0.37, 11.15, 38.6], [-4.75, 7.65, 38.04], [1.71, 3.23, 37.64], [-4.77, 3.84, 37.01], [-6.08, 5.64, 37.04], [0.42, 0.28, 36.39], [2.58, 1.78, 36.1], [1.68, 10.0, 35.48], [0.37, 2.31, 35.41], [-4.73, 4.7, 34.86], [-6.9, 6.21, 34.47], [-4.76, 6.81, 33.86], [2.52, 2.72, 33.8], [0.41, 3.23, 33.21], [-5.99, 4.76, 33.04], [1.7, 1.15, 32.32], [0.43, 11.08, 32.3], [-4.8, 7.59, 31.66]], "largest_force_eV_per_A": 0.021}, "notes_on_the_results": {"warnings": ["The joined cell has rearranged, moving an atom of Ag in AgGaS₂ by 1.5 Å, and another search could end elsewhere.", "The crystals have begun to react or mix, and the values include that. These atoms have lost at least half of their shortest bonds to their own crystal, and are bonded to the other: 1 S of AgGaS₂ (from Ag to Si) and 1 Ag of AgGaS₂ (from S to Si)."]}, "run_times": ["structure search with the learned potential PET-MAD and D3 (248 atoms): 813 s on 16 vCPUs (AMD EPYC).", "r²SCAN+rVV10 potentials and edges of a bulk crystal in our DFT code (8 atoms): 6 s on 16 vCPUs (AMD EPYC).", "HSE06 band edges of a bulk crystal in our DFT code (8 atoms): 11 s on 16 vCPUs (AMD EPYC).", "r²SCAN+rVV10 relaxation of a slab in our DFT code, 5 runs (120 to 248 atoms): 172 to 1,126 s each on 16 vCPUs (Intel Xeon).", "r²SCAN+rVV10 single point of a slab in our DFT code, 2 runs (248 atoms): 518 to 610 s each on 60 vCPUs (AMD EPYC, Intel Xeon).", "r²SCAN+rVV10 single point of a slab in our DFT code, 3 runs (120 to 128 atoms): 285 to 358 s each on 16 vCPUs (Intel Xeon)."]}